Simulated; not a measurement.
{"title": "Diffusion of Cd through NbC, as an interstitial", "series": ["Cd in conducting carbides, between the sites", "Guests in NbC, between the sites"], "method": "Plane-wave PAW DFT in our DFT code, in a neutral periodic cell of the ideal crystal, of fixed size, at 0 K, with no zero-point energy or spin–orbit coupling. The learned potential PET-OMat-S 1.0 proposed starting structures, and gives none of the values. r²SCAN relaxed them with quicker settings: a 2×2×2 k-mesh, a smearing of 0.2 eV, coarser grids, larger cores for a host's late metals, and plane waves that fade out around 390 eV. r²SCAN's energies are single points at those structures, on a 5×5×5 mesh (interpolated from a coarser one) with that cutoff at 390 eV and a search for lower electronic and magnetic states, and are extrapolated from a smearing of 0.1 eV to none. PBEsol, RPBE and optB86b-vdW gave single points on the coarse mesh, with spin only where r²SCAN has moments and with those structures stretched to each one's own lattice, and take r²SCAN's correction for the mesh.", "search": "The potential found 9 forms and tried 54 paths between them. r²SCAN then made 13 relaxations, screened the saddles that could matter by single points, and made 5 climbing-image elastic bands, from bent starts. No saddle's vibrations were calculated. The search lets the guest push out a host atom that stays near, but adds no other defect to the ideal crystal. This is diffusion through the perfect lattice, while in a real film grain boundaries are often much faster.", "definitions": "The migration barrier is the highest saddle of the lowest path found on which the guest can travel without end, over the defect's lowest form. The highest saddle over the guest's own element is the solution energy plus the barrier. The guest comes from hexagonal close-packed Cd. The host's formation energy takes its carbon from diamond. A relaxation volume is by how much the defect would swell a free crystal, and directions are on the conventional cell's three axes.", "known_errors": "Interstitials' barriers in compounds haven't been checked against measurements. In tests, a final mesh 1.6 times as dense moved 9 barriers by 0.01 eV on average (0.4% of their size, and 0.03 eV at most), and 21 vacancies' formation energies by 0.03 eV on average (1.4% of their size, and 0.13 eV at most). Cells of twice the size moved 14 barriers by 0.09 eV on average (3.0% of their size, and 0.39 eV at most), and 12 vacancies' formation energies by 0.07 eV on average (2.3% of their size, and 0.29 eV at most). VASP in our DFT code's place moved 7 barriers by 0.01 eV on average (0.3% of their size, and 0.02 eV at most), and 4 vacancies' formation energies by 0.01 eV on average (0.3% of their size, and 0.02 eV at most). The search can miss a lower path or form. Of 53 routes that a test searched again, twice as hard and with other potentials, 4 ended with a saddle or a resting form over 0.1 eV lower, and 2 with one that much higher, by up to 23% of the barrier. ", "host": {"name": "NbC", "structure": "rock salt", "space_group": "Fm-3m (225)", "r²SCAN lattice constants, Å": [4.482, 4.482, 4.482], "r²SCAN bulk modulus, GPa": 311, "supercell": "128 sites, at least 12.68 Å from their images", "formation energy, eV per atom": {"r²SCAN": -0.69, "PBEsol": -0.63, "RPBE": -0.61, "optB86b-vdW": -0.65}, "r²SCAN mean Bader charges, e": {"Nb": 1.85, "C": -1.85}, "r²SCAN chemical potentials, in eV from the pure elements'": {"Nb-rich (where C vacancies cost nothing)": {"Nb": -1.32, "C": -0.06}, "C-rich": {"Nb": -1.38, "C": 0.0}}}, "values": {"migration barrier, eV": {"r²SCAN": 3.21, "PBEsol": 3.89, "RPBE": 3.49, "optB86b-vdW": 3.59}, "solution energy, eV": {"r²SCAN": 10.24, "PBEsol": 9.8, "RPBE": 9.93, "optB86b-vdW": 9.93}, "highest saddle over the guest's own element, eV": {"r²SCAN": 13.46, "PBEsol": 13.69, "RPBE": 13.42, "optB86b-vdW": 13.52}, "directions": "That barrier is for travel in all three dimensions.", "with the guest never resting on a host atom's site": {"lowest such form over the lowest of all, eV": {"r²SCAN": 1.47, "PBEsol": 2.15, "RPBE": 1.87, "optB86b-vdW": 1.91}, "migration barrier from that form, eV": {"r²SCAN": 1.74, "PBEsol": 1.74, "RPBE": 1.62, "optB86b-vdW": 1.68}}, "agreement": "r²SCAN, PBEsol, RPBE and optB86b-vdW put the migration barrier from 3.21 to 3.89 eV, a spread of 21% of r²SCAN's value."}, "rates": {"about": "Each is log₁₀ of a rate in s⁻¹, as ν exp(−E/kT) with that functional's energy. ν is 3.7 THz, the frequency in a sine-shaped well of the limiting hop's r²SCAN height, length and mass. That leaves out the entropy and the number of equivalent hops, which can add two or more decades, and an error of 0.1 eV is 0.75 decades at 400 °C.", "one interstitial's passages over the highest saddle": {"100 °C": {"r²SCAN": -30.9, "PBEsol": -40.0, "RPBE": -34.6, "optB86b-vdW": -35.9}, "400 °C": {"r²SCAN": -11.5, "PBEsol": -16.6, "RPBE": -13.6, "optB86b-vdW": -14.3}, "800 °C": {"r²SCAN": -2.5, "PBEsol": -5.7, "RPBE": -3.8, "optB86b-vdW": -4.3}}}, "the lowest form, in r²SCAN": {"form": "The guest is on a site of C, 0.08 Å from its centre. An atom of C (2.2 Å from the guest) lies off the sites, 1.5 Å from an atom of C.", "guest's nearest atoms' distances, Å": {"C": [2.2], "Nb": [2.5, 2.51, 2.55, 2.56, 2.56, 2.6]}, "guest's Bader charge, e": -0.29, "guest's Bader volume, Å³": 15.5, "guest's moment, μB": 0.0, "relaxation volume, Å³": 23.2, "atoms around the guest (x y z from it, Å)": "C 1.08 -1.57 -1.09; Nb 0.02 0.07 2.50; Nb -2.50 0.07 -0.04; Nb 0.04 2.55 -0.05; Nb 2.55 0.09 -0.15; Nb 0.11 0.10 -2.56; Nb -0.20 -2.59 0.19; C 0.19 -2.20 -2.12; C 2.11 -2.21 -0.19; C -2.22 0.05 2.21; C 2.27 0.03 2.17; C -2.18 0.03 -2.28; C 0.04 2.28 2.20; C -2.21 2.28 -0.04; C -2.28 -2.23 -0.01; C 0.01 -2.23 2.28; C 2.29 2.28 -0.06; C 0.05 2.29 -2.30; C 2.39 0.10 -2.40"}, "the highest saddle, in r²SCAN": {"on a hop in which": "the guest moves 2.24 Å", "guest's nearest atoms' distances, Å": {"C": [1.98, 1.98], "Nb": [2.33, 2.33]}, "guest's Bader charge, e": 0.43, "guest's Bader volume, Å³": 12.1, "guest's moment, μB": 0.0, "relaxation volume, Å³": 28.0, "atoms around the guest (x y z from it, Å)": "C -0.02 -1.40 -1.40; C 0.02 1.40 1.40; Nb 0.00 -1.65 1.65; Nb 0.00 1.65 -1.65; C 2.16 -1.17 1.17; C -2.16 -1.17 1.17; C 2.16 1.17 -1.17; C -2.16 1.17 -1.17; Nb 2.28 1.18 1.18; Nb -2.28 -1.18 -1.18; Nb 2.29 -1.18 -1.18; Nb -2.29 1.18 1.18"}, "path": {"about": "Energies here are r²SCAN's with the quicker settings, over form A, which is the lowest with the final ones. These hops can be repeated without end, and each round advances the guest by 1.58 Å along [0 1 -1] on average.", "forms": {"A": {"energy, eV": 0.0, "form": "The guest is on a site of C, 0.08 Å from its centre. An atom of C (2.2 Å from the guest) lies off the sites, 1.5 Å from an atom of C."}, "B": {"energy, eV": 1.59, "form": "The guest lies off the sites, 1.94 Å from the nearest."}}, "hops": [{"from": "B", "to": "B", "in which": "the guest moves 2.24 Å", "top, eV": 3.17}]}, "notes_on_the_results": {"doubts": ["In PBEsol and RPBE, unlike r²SCAN, this ideal crystal would gain by forming vacancies or its elements at any chemical potentials, so they have no values at the limits. In PBEsol that may come only from a slight distortion of the perfect supercell."]}, "run_times": ["r²SCAN relaxation of the perfect supercell, in our DFT code (128 atoms): 99 s on 16 vCPUs (AMD EPYC).", "r²SCAN single points at the full cutoff, on the fine mesh with a search for lower electronic states, and on the coarse mesh, in our DFT code (128 atoms): 658 s on 16 vCPUs (AMD EPYC).", "single points in PBEsol, RPBE, optB86b-vdW, in our DFT code (128 atoms): 96 s on 8 vCPUs (AMD EPYC).", "relaxations of a reference crystal or molecule in each functional, in our DFT code, 8 runs (1 to 8 atoms): 4 to 20 s each on 8 vCPUs (AMD EPYC, AMD EPYC 9755, Intel Xeon 6975P-C).", "a search for forms and paths with the learned potential PET-OMat-S 1.0, which only proposes structures (129 atoms): 1,124 s on 8 vCPUs (AMD EPYC).", "a stretch of the search for the lowest path, which is many r²SCAN relaxations and elastic bands, in our DFT code (129 atoms): 125 s on one H100.", "r²SCAN single points at the full cutoff, on the fine mesh with a search for lower electronic states, and on the coarse mesh, in our DFT code, 4 runs (129 atoms): 27 to 41 s each on one H100.", "single points in PBEsol, RPBE, optB86b-vdW, in our DFT code (129 atoms): 24 s on one H100."]}